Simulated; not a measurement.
{"series": "Competing phases: perovskite SrTiO₃ with 2 M for Sr and 2 Zr for Ti in 8 formula units, with its cations in a quasi-random order, stress-free", "what_changes": "M", "about": "These values are gathered from the members' own records, and the series may have further members that aren't given here. A pair of members is compared in the methods that have both. The methods disagree on it if two put it in opposite orders, each by more than any stated margin, and it's otherwise too close to tell if one is within that margin. Signs are counted likewise. A percentage is null where the mean size is within the margin. Agreement between methods doesn't show that they're right.", "quantities": [{"quantity": "its energy over the compounds into which it could split, in meV per formula unit", "methods_and_checks": ["DFT in VASP at 0 K, in small ordered cells, from structures that the learned potential PET-MAD proposed. Each functional has its own relaxations, but for HSE06, which is on the r²SCAN+rVV10 structures. For such cells it has no check against measurements. A doped cell is one arrangement in one shape of cell, either of which can decide the sign of a change."], "members": [{"member": "Ba", "note": "As the cell repeats, its added Ba and Zr atoms form endless rows of sites under 4 Å apart.", "r²SCAN+rVV10": 129.9, "PBEsol": 105.1, "LDA": 119.1, "HSE06": 123.3}, {"member": "Ca", "note": "As the cell repeats, its added Ca and Zr atoms form endless rows of sites under 4 Å apart. ", "r²SCAN+rVV10": 116.6, "PBEsol": 101.7, "LDA": 118.7, "HSE06": 104.6}], "agreement": {"margin": 1.5, "all methods": {"on_each_member's_sign": {"agree": 2, "disagree": 0}, "on_each_pair's_order": {"agree": 0, "disagree": 0, "too_close_to_tell": 1}}, "PBEsol against r²SCAN+rVV10": {"on_each_member's_sign": {"agree": 2, "disagree": 0}, "on_each_pair's_order": {"agree": 1, "disagree": 0}, "mean_difference": -19.9, "mean_absolute_difference_as_percent_of_the_mean_size": 16.1, "mean_absolute_difference_in_changes_between_members_as_percent_of_their_mean_size": 74.4}, "LDA against r²SCAN+rVV10": {"on_each_member's_sign": {"agree": 2, "disagree": 0}, "on_each_pair's_order": {"agree": 0, "disagree": 0, "too_close_to_tell": 1}, "mean_difference": -4.35, "mean_absolute_difference_as_percent_of_the_mean_size": 5.2, "mean_absolute_difference_in_changes_between_members_as_percent_of_their_mean_size": 97.0}, "HSE06 against r²SCAN+rVV10": {"on_each_member's_sign": {"agree": 2, "disagree": 0}, "on_each_pair's_order": {"agree": 1, "disagree": 0}, "mean_difference": -9.3, "mean_absolute_difference_as_percent_of_the_mean_size": 7.5, "mean_absolute_difference_in_changes_between_members_as_percent_of_their_mean_size": 40.6}}}]}